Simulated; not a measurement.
{"formula": "Ba3Sn4P6", "space_group": "P2_1/m", "property": "Bader charges", "method": {"name": "r²SCAN+rVV10, with Bader's analysis of the density", "program": "our DFT code", "known_error": "In our tests on over 100 crystals, our DFT code's and VASP's mean charges of an element differed by 0.01 e in the median, and by about 0.3 e at most, in perchlorates, where our DFT code's match a calculation with all the electrons."}, "notes": ["Sites are numbered by element in the order of the structure's list, and are given only where an element's atoms differ by 0.05 e or more.", "A Bader charge is not an oxidation state: in a salt it's usually smaller, and in an alloy it also counts how the atoms share the space.", "Our own script averages the atoms' charges, and gives any maximum of the density on a bond between two like atoms of a non-metal or metalloid to those atoms.", "The values leave out spin–orbit coupling."], "caution": "The crystal's structure or ground state is in some doubt; see the notes after the results.", "values": {"mean_charges_e": {"Ba": 1.42, "Sn": 0.69, "P": -1.17}, "charges_of_unlike_sites_e": {"Sn1": 0.95, "Sn2": 0.96, "Sn3": 0.43, "P1": -1.2, "P2": -1.22, "P3": -1.15, "P4": -1.16}, "mean_basin_volumes_Å3": {"Ba": 28.4, "Sn": 23.6, "P": 32.5}}, "structure": {"cell": {"a": 8.088, "b": 7.69, "c": 12.214, "beta": 99.76}, "sites": [["Ba", "2e", -0.0014, 0.25, 0.4756], ["Ba", "2e", 0.0935, 0.25, 0.8611], ["Ba", "2e", 0.5845, 0.25, 0.849], ["Sn", "2e", 0.1618, 0.25, 0.186], ["Sn", "2e", 0.6833, 0.25, 0.1882], ["Sn", "4f", 0.4739, 0.0655, 0.3947], ["P", "2e", 0.3945, 0.25, 0.069], ["P", "2e", 0.8865, 0.25, 0.0551], ["P", "4f", 0.1822, 0.5183, 0.3087], ["P", "4f", 0.2754, 0.0176, 0.6885]], "relaxed_in": "r²SCAN+rVV10", "starting_structure": "a guess, made by putting other elements into another crystal's structure, and relaxing or resizing it with learned potentials"}, "ground_state": {"method": "r²SCAN+rVV10", "program": "our DFT code", "energy_above_hull_meV_per_atom": 28, "magnetic_order": "none"}, "notes_on_the_results": {"notes": ["The remaining notes are on the crystal's structure and ground state.", "At its size, the gap in r²SCAN+rVV10 is typically 20 to 40% too narrow, by our tests, and can be under half the real one."]}, "run_times": {"this_property": ["Our DFT code, r²SCAN+rVV10 single point with Bader charges (26 atoms, 60 k-points): 28 s on 16 vCPUs (AMD EPYC)."]}}